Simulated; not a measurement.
{"material": "amorphous Si₅₁La₄₁Al₈ oxynitride with 9% N", "family": "silicate, aluminate and oxynitride glasses", "design": {"Al": 8, "Mg": 0, "Sr": 0, "La": 41, "Y": 0, "Sc": 0, "Ta": 0, "Ti": 0, "nitrogen": 9}, "nominal_atomic_percent": {"Si": 19.03, "La": 15.3, "Al": 2.99, "O": 57.04, "N": 5.64}, "method": "One small cell of this glass, which a learned potential quenched from the melt. r²SCAN in the DFT code relaxed the atoms without spin, in a cell whose volume the potential had set, and HSE06 was run on the result. A gap lies between a cell's highest filled and lowest empty levels at Γ, so tail and defect states count. The formation energy is from the elements' crystals and O₂ and N₂ molecules, with no correction. The quench is many orders of magnitude faster than any real melt's, and the glass has no hydrogen or pores, so a deposited film may be denser or lighter. This composition may crystallise, unmix or lose nitrogen when it is really melted.", "check_against_measurements": "None of these values has been checked against measurements.", "atoms_in_the_cell": {"Al": 3, "La": 12, "N": 5, "O": 45, "Si": 15}, "shows_crystalline_order": false, "formation_energy_ev_per_atom": -3.075, "r2scan_gap_ev": 3.482, "hse06_gap_ev": 4.575, "relaxation": {"converged": true, "steps": 7, "energy_change_ev": -0.138, "largest_force_left_ev_per_angstrom": 0.05}, "structure_from_the_learned_potential": {"cubic_cell_side_angstrom": 10.474, "positions_angstrom": {"Al": [[1.762, 2.29, 5.444], [1.295, 5.71, 2.262], [6.668, 2.648, 7.569]], "La": [[3.28, 4.572, 7.29], [6.926, 9.703, 7.15], [7.407, 5.862, 6.614], [10.395, 3.188, 8.064], [4.087, 3.12, 3.381], [5.797, 4.409, 10.136], [0.085, 9.518, 6.1], [0.776, 7.234, 9.146], [6.996, 8.137, 0.645], [8.389, 5.007, 2.802], [3.456, 0.763, 8.275], [0.911, 9.41, 1.816]], "N": [[10.043, 1.3, 2.184], [7.563, 10.088, 3.084], [2.924, 4.9, 1.544], [3.571, 8.461, 5.396], [7.854, 10.215, 9.851]], "O": [[2.719, 9.674, 3.113], [1.095, 7.106, 1.21], [9.082, 7.197, 10.344], [1.657, 2.546, 3.54], [3.661, 3.464, 9.699], [0.995, 6.058, 3.949], [5.723, 1.237, 7.279], [7.347, 2.484, 9.25], [2.423, 0.539, 5.419], [9.982, 0.944, 8.445], [8.408, 0.476, 5.851], [9.254, 5.351, 8.427], [5.49, 0.976, 10.157], [7.434, 1.712, 1.349], [8.036, 4.865, 0.43], [4.872, 0.217, 4.227], [9.195, 8.968, 7.947], [5.822, 4.183, 7.696], [5.687, 8.31, 3.724], [6.955, 6.402, 9.091], [4.672, 9.077, 7.781], [3.043, 6.857, 7.758], [0.133, 9.417, 10.088], [8.043, 3.032, 6.473], [3.159, 10.356, 0.002], [5.564, 4.718, 2.271], [9.949, 9.026, 3.808], [3.906, 6.525, 3.346], [0.268, 7.192, 6.328], [1.537, 2.695, 0.806], [1.459, 4.751, 9.522], [5.361, 6.355, 5.586], [8.078, 7.388, 2.739], [2.064, 9.236, 7.611], [1.988, 2.375, 7.366], [3.32, 3.263, 5.424], [5.042, 6.69, 0.765], [0.083, 4.229, 2.215], [5.303, 9.802, 1.655], [9.156, 5.418, 5.049], [10.405, 2.104, 5.625], [7.894, 8.272, 5.351], [0.975, 4.657, 6.285], [8.199, 2.28, 3.88], [4.168, 1.684, 1.791]], "Si": [[4.622, 7.362, 4.564], [3.361, 8.325, 7.139], [4.392, 0.455, 0.825], [7.133, 1.2, 10.267], [0.272, 5.85, 5.396], [8.417, 5.9, 9.691], [8.787, 1.974, 5.425], [9.437, 10.074, 9.167], [3.337, 9.977, 4.545], [0.651, 2.622, 2.23], [8.367, 8.623, 3.816], [2.39, 3.961, 0.155], [8.415, 1.161, 2.593], [4.345, 5.826, 1.934], [5.854, 9.84, 3.214]]}}, "structure_relaxed_by_dft": {"cubic_cell_side_angstrom": 10.474, "positions_angstrom": {"Al": [[1.748, 2.3, 5.448], [1.326, 5.712, 2.298], [6.657, 2.656, 7.57]], "La": [[3.258, 4.534, 7.323], [6.88, 9.731, 7.093], [7.475, 5.941, 6.616], [10.378, 3.154, 8.102], [4.099, 3.078, 3.412], [5.798, 4.41, 10.137], [0.071, 9.494, 6.075], [0.782, 7.21, 9.132], [6.973, 8.136, 0.645], [8.384, 5.005, 2.794], [3.417, 0.726, 8.288], [0.944, 9.395, 1.787]], "N": [[10.015, 1.326, 2.172], [7.582, 10.105, 3.079], [2.934, 4.878, 1.579], [3.632, 8.488, 5.406], [7.846, 10.199, 9.854]], "O": [[2.729, 9.701, 3.134], [1.11, 7.084, 1.218], [9.068, 7.228, 10.356], [1.666, 2.538, 3.522], [3.662, 3.458, 9.708], [1.029, 6.05, 3.987], [5.705, 1.251, 7.258], [7.312, 2.47, 9.258], [2.461, 0.555, 5.45], [9.932, 0.939, 8.46], [8.414, 0.467, 5.8], [9.257, 5.363, 8.452], [5.458, 0.924, 10.126], [7.388, 1.709, 1.346], [8.015, 4.906, 0.431], [4.895, 0.255, 4.225], [9.158, 8.957, 7.925], [5.841, 4.202, 7.705], [5.701, 8.333, 3.682], [6.958, 6.431, 9.084], [4.68, 9.062, 7.806], [3.083, 6.829, 7.718], [0.152, 9.396, 10.042], [8.048, 3.009, 6.486], [3.111, 10.349, 0.053], [5.582, 4.71, 2.329], [9.965, 9.027, 3.78], [3.915, 6.546, 3.354], [0.219, 7.17, 6.34], [1.52, 2.699, 0.793], [1.48, 4.759, 9.541], [5.447, 6.387, 5.532], [8.102, 7.393, 2.72], [2.075, 9.204, 7.607], [1.947, 2.352, 7.388], [3.284, 3.284, 5.441], [5.041, 6.641, 0.767], [0.079, 4.237, 2.232], [5.297, 9.825, 1.661], [9.16, 5.389, 5.026], [10.386, 2.111, 5.595], [7.916, 8.253, 5.319], [0.953, 4.655, 6.331], [8.158, 2.304, 3.875], [4.18, 1.719, 1.745]], "Si": [[4.66, 7.389, 4.548], [3.382, 8.309, 7.148], [4.373, 0.456, 0.827], [7.1, 1.176, 10.262], [0.278, 5.832, 5.412], [8.411, 5.933, 9.696], [8.779, 1.977, 5.411], [9.427, 10.044, 9.154], [3.352, 10.004, 4.556], [0.644, 2.627, 2.227], [8.391, 8.626, 3.795], [2.404, 3.956, 0.172], [8.4, 1.184, 2.582], [4.363, 5.803, 1.971], [5.865, 9.873, 3.206]]}}, "run_times": ["a learned potential's quench at 7 K/ps in LAMMPS, 4 melts to a run, 4 runs (399 to 402 atoms): 3,292 to 3,603 s each on 4 vCPUs (AMD EPYC).", "a learned potential's quench of 6 small cells in LAMMPS (78 atoms): 180 s on 4 vCPUs (AMD EPYC).", "r²SCAN relaxation, 6 runs (78 to 83 atoms): 38 to 142 s each on 16 vCPUs (Intel Xeon).", "r²SCAN single point, 6 runs (78 to 83 atoms): 6 to 15 s each on 16 vCPUs (AMD EPYC, Intel Xeon).", "HSE06 single point, 6 runs (78 to 83 atoms): 23 to 36 s each on 16 vCPUs (Intel Xeon)."]}